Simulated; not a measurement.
{"series": "Guests in W₂C, between the sites", "what_changes": "the guest", "about": "These values are gathered from the members' own records, and the series may have further members that aren't given here. A pair of members is compared in the methods that have both. The methods disagree on it if two put it in opposite orders, each by more than any stated margin, and it's otherwise too close to tell if one is within that margin. Signs are counted likewise. A percentage is null where the mean size is within the margin. Agreement between methods doesn't show that they're right.", "quantities": [{"quantity": "the solution energy from the guest's element, in eV", "methods_and_checks": ["Calculated in the DFT code at 0 K, at r²SCAN's structures, which began from a learned potential's search. The other methods are single points. These solution energies haven't been checked against measurements."], "members": [{"member": "Li", "r²SCAN": 2.76, "PBEsol": 2.72, "RPBE": 2.79, "optB86b-vdW": 2.62}, {"member": "Be", "r²SCAN": 1.68, "PBEsol": 1.66, "RPBE": 1.68, "optB86b-vdW": 1.59}, {"member": "Na", "r²SCAN": 6.27, "PBEsol": 6.49, "RPBE": 6.58, "optB86b-vdW": 6.16}, {"member": "Mg", "r²SCAN": 5.66, "PBEsol": 5.68, "RPBE": 5.73, "optB86b-vdW": 5.42}, {"member": "Al", "r²SCAN": 4.75, "PBEsol": 4.63, "RPBE": 4.67, "optB86b-vdW": 4.44}, {"member": "Si", "r²SCAN": 4.13, "PBEsol": 3.87, "RPBE": 4.02, "optB86b-vdW": 3.88}, {"member": "Ti", "r²SCAN": 4.12, "PBEsol": 4.1, "RPBE": 4.26, "optB86b-vdW": 3.91}, {"member": "V", "r²SCAN": 3.85, "PBEsol": 3.9, "RPBE": 3.97, "optB86b-vdW": 3.73}, {"member": "Cr", "r²SCAN": 4.33, "PBEsol": 4.06, "RPBE": 4.12, "optB86b-vdW": 3.9}, {"member": "Mn", "r²SCAN": 3.92, "PBEsol": 3.8, "RPBE": 3.83, "optB86b-vdW": 3.61}, {"member": "Fe", "r²SCAN": 3.58, "PBEsol": 2.92, "RPBE": 3.17, "optB86b-vdW": 2.84}, {"member": "Co", "r²SCAN": 2.71, "PBEsol": 2.41, "RPBE": 2.61, "optB86b-vdW": 2.32}, {"member": "Ni", "r²SCAN": 2.37, "PBEsol": 2.29, "RPBE": 2.45, "optB86b-vdW": 2.18}, {"member": "Cu", "r²SCAN": 3.37, "PBEsol": 3.28, "RPBE": 3.46, "optB86b-vdW": 3.18}, {"member": "Zn", "r²SCAN": 4.24, "PBEsol": 4.12, "RPBE": 4.36, "optB86b-vdW": 4.02}, {"member": "Ga", "r²SCAN": 4.72, "PBEsol": 4.55, "RPBE": 4.8, "optB86b-vdW": 4.48}, {"member": "Ge", "r²SCAN": 5.28, "PBEsol": 4.97, "RPBE": 5.23, "optB86b-vdW": 4.93}, {"member": "Nb", "note": "In its lowest form the guest has taken a host atom's site, and pushed that atom out.", "r²SCAN": 5.3, "PBEsol": 5.4, "RPBE": 5.33, "optB86b-vdW": 5.17}, {"member": "Mo", "r²SCAN": 5.87, "PBEsol": 5.82, "RPBE": 5.78, "optB86b-vdW": 5.62}, {"member": "Ru", "r²SCAN": 5.04, "PBEsol": 5.04, "RPBE": 5.0, "optB86b-vdW": 4.83}, {"member": "Rh", "r²SCAN": 3.96, "PBEsol": 4.02, "RPBE": 4.03, "optB86b-vdW": 3.83}, {"member": "Pd", "r²SCAN": 4.18, "PBEsol": 4.16, "RPBE": 4.28, "optB86b-vdW": 3.99}, {"member": "Ag", "r²SCAN": 6.11, "PBEsol": 5.95, "RPBE": 6.16, "optB86b-vdW": 5.79}, {"member": "Cd", "r²SCAN": 7.25, "PBEsol": 7.05, "RPBE": 7.34, "optB86b-vdW": 6.87}, {"member": "In", "r²SCAN": 7.91, "PBEsol": 7.71, "RPBE": 8.01, "optB86b-vdW": 7.56}, {"member": "Sn", "note": "A structure with a host atom further away lies about 0.1 eV lower, and isn't counted. Its own record lists a doubt.", "r²SCAN": 8.26, "PBEsol": 8.01, "RPBE": 8.19, "optB86b-vdW": 7.85}, {"member": "Sb", "note": "A structure with a host atom further away lies about 0.3 eV lower, and isn't counted. Its own record lists a doubt.", "r²SCAN": 8.54, "PBEsol": 8.22, "RPBE": 8.4, "optB86b-vdW": 8.09}, {"member": "Ta", "note": "In its lowest form the guest has taken a host atom's site, and pushed that atom out.", "r²SCAN": 5.27, "PBEsol": 5.37, "RPBE": 5.32, "optB86b-vdW": 5.14}, {"member": "Re", "r²SCAN": 6.19, "PBEsol": 6.19, "RPBE": 6.13, "optB86b-vdW": 5.99}, {"member": "Os", "r²SCAN": 6.1, "PBEsol": 6.11, "RPBE": 6.01, "optB86b-vdW": 5.87}, {"member": "Ir", "r²SCAN": 4.84, "PBEsol": 4.92, "RPBE": 4.85, "optB86b-vdW": 4.68}, {"member": "Pt", "r²SCAN": 4.46, "PBEsol": 4.52, "RPBE": 4.54, "optB86b-vdW": 4.32}, {"member": "Au", "r²SCAN": 6.03, "PBEsol": 5.92, "RPBE": 6.05, "optB86b-vdW": 5.75}], "agreement": {"margin": 0.05, "PBEsol against r²SCAN": {"on_each_member's_sign": {"agree": 33, "disagree": 0}, "on_each_pair's_order": {"agree": 505, "disagree": 6, "too_close_to_tell": 17}, "mean_difference": -0.0967, "mean_absolute_difference_as_percent_of_the_mean_size": 2.8, "mean_absolute_difference_in_changes_between_members_as_percent_of_their_mean_size": 10.0}, "RPBE against r²SCAN": {"on_each_member's_sign": {"agree": 33, "disagree": 0}, "on_each_pair's_order": {"agree": 507, "disagree": 5, "too_close_to_tell": 16}, "mean_difference": 0.00303, "mean_absolute_difference_as_percent_of_the_mean_size": 2.0, "mean_absolute_difference_in_changes_between_members_as_percent_of_their_mean_size": 7.3}, "optB86b-vdW against r²SCAN": {"on_each_member's_sign": {"agree": 33, "disagree": 0}, "on_each_pair's_order": {"agree": 510, "disagree": 4, "too_close_to_tell": 14}, "mean_difference": -0.257, "mean_absolute_difference_as_percent_of_the_mean_size": 5.2, "mean_absolute_difference_in_changes_between_members_as_percent_of_their_mean_size": 7.6}}}, {"quantity": "the migration barrier as an interstitial, along the easiest direction, in eV", "methods_and_checks": ["Calculated in the DFT code at 0 K, at r²SCAN's structures, which began from a learned potential's search. The other methods are single points. Interstitials' barriers in compounds haven't been checked against measurements."], "members": [{"member": "Li", "r²SCAN": 1.74, "PBEsol": 1.85, "RPBE": 1.71, "optB86b-vdW": 1.79}, {"member": "Be", "r²SCAN": 2.11, "PBEsol": 2.13, "RPBE": 2.02, "optB86b-vdW": 2.03}, {"member": "Na", "r²SCAN": 1.47, "PBEsol": 1.45, "RPBE": 1.37, "optB86b-vdW": 1.48}, {"member": "Mg", "r²SCAN": 1.21, "PBEsol": 1.21, "RPBE": 1.1, "optB86b-vdW": 1.2}, {"member": "Al", "r²SCAN": 0.96, "PBEsol": 1.09, "RPBE": 0.98, "optB86b-vdW": 1.05}, {"member": "Si", "r²SCAN": 1.25, "PBEsol": 1.31, "RPBE": 1.18, "optB86b-vdW": 1.23}, {"member": "Ti", "r²SCAN": 1.34, "PBEsol": 1.44, "RPBE": 1.27, "optB86b-vdW": 1.36}, {"member": "V", "r²SCAN": 1.19, "PBEsol": 1.26, "RPBE": 1.12, "optB86b-vdW": 1.2}, {"member": "Cr", "r²SCAN": 1.15, "PBEsol": 1.17, "RPBE": 1.08, "optB86b-vdW": 1.12}, {"member": "Mn", "note": "Its own record lists a doubt.", "r²SCAN": 1.1, "PBEsol": 1.04, "RPBE": 1.0, "optB86b-vdW": 1.04}, {"member": "Fe", "r²SCAN": 1.5, "PBEsol": 1.84, "RPBE": 1.63, "optB86b-vdW": 1.76}, {"member": "Co", "r²SCAN": 2.04, "PBEsol": 2.18, "RPBE": 1.96, "optB86b-vdW": 2.11}, {"member": "Ni", "r²SCAN": 2.21, "PBEsol": 2.25, "RPBE": 2.09, "optB86b-vdW": 2.15}, {"member": "Cu", "r²SCAN": 1.87, "PBEsol": 1.94, "RPBE": 1.78, "optB86b-vdW": 1.86}, {"member": "Zn", "r²SCAN": 1.61, "PBEsol": 1.68, "RPBE": 1.52, "optB86b-vdW": 1.6}, {"member": "Ga", "r²SCAN": 1.27, "PBEsol": 1.36, "RPBE": 1.19, "optB86b-vdW": 1.27}, {"member": "Ge", "r²SCAN": 0.83, "PBEsol": 0.94, "RPBE": 0.79, "optB86b-vdW": 0.85}, {"member": "Nb", "note": "In its lowest form the guest has taken a host atom's site, and pushed that atom out.", "r²SCAN": 1.67, "PBEsol": 1.68, "RPBE": 1.58, "optB86b-vdW": 1.61}, {"member": "Mo", "r²SCAN": 0.87, "PBEsol": 0.96, "RPBE": 0.83, "optB86b-vdW": 0.89}, {"member": "Ru", "r²SCAN": 0.77, "PBEsol": 0.79, "RPBE": 0.75, "optB86b-vdW": 0.79}, {"member": "Rh", "r²SCAN": 1.54, "PBEsol": 1.5, "RPBE": 1.43, "optB86b-vdW": 1.49}, {"member": "Pd", "r²SCAN": 1.74, "PBEsol": 1.71, "RPBE": 1.61, "optB86b-vdW": 1.69}, {"member": "Ag", "r²SCAN": 1.56, "PBEsol": 1.57, "RPBE": 1.44, "optB86b-vdW": 1.55}, {"member": "Cd", "r²SCAN": 1.26, "PBEsol": 1.31, "RPBE": 1.17, "optB86b-vdW": 1.28}, {"member": "In", "r²SCAN": 0.94, "PBEsol": 1.08, "RPBE": 0.9, "optB86b-vdW": 1.05}, {"member": "Sn", "note": "A structure with a host atom further away lies about 0.1 eV lower, and isn't counted. Its own record lists a doubt.", "r²SCAN": 0.82, "PBEsol": 0.97, "RPBE": 0.79, "optB86b-vdW": 0.93}, {"member": "Sb", "note": "A structure with a host atom further away lies about 0.3 eV lower, and isn't counted. Its own record lists a doubt.", "r²SCAN": 0.83, "PBEsol": 0.95, "RPBE": 0.8, "optB86b-vdW": 0.93}, {"member": "Ta", "note": "In its lowest form the guest has taken a host atom's site, and pushed that atom out.", "r²SCAN": 1.86, "PBEsol": 1.88, "RPBE": 1.8, "optB86b-vdW": 1.8}, {"member": "Re", "r²SCAN": 0.54, "PBEsol": 0.61, "RPBE": 0.5, "optB86b-vdW": 0.53}, {"member": "Os", "r²SCAN": 0.52, "PBEsol": 0.52, "RPBE": 0.49, "optB86b-vdW": 0.51}, {"member": "Ir", "r²SCAN": 1.31, "PBEsol": 1.26, "RPBE": 1.23, "optB86b-vdW": 1.25}, {"member": "Pt", "r²SCAN": 1.68, "PBEsol": 1.63, "RPBE": 1.54, "optB86b-vdW": 1.59}, {"member": "Au", "r²SCAN": 1.46, "PBEsol": 1.51, "RPBE": 1.36, "optB86b-vdW": 1.48}], "agreement": {"margin": 0.05, "PBEsol against r²SCAN": {"on_each_member's_sign": {"agree": 33, "disagree": 0}, "on_each_pair's_order": {"agree": 475, "disagree": 5, "too_close_to_tell": 48}, "mean_difference": 0.0561, "mean_absolute_difference_as_percent_of_the_mean_size": 5.3, "mean_absolute_difference_in_changes_between_members_as_percent_of_their_mean_size": 16.5}, "RPBE against r²SCAN": {"on_each_member's_sign": {"agree": 33, "disagree": 0}, "on_each_pair's_order": {"agree": 486, "disagree": 3, "too_close_to_tell": 39}, "mean_difference": -0.067, "mean_absolute_difference_as_percent_of_the_mean_size": 5.7, "mean_absolute_difference_in_changes_between_members_as_percent_of_their_mean_size": 10.1}, "optB86b-vdW against r²SCAN": {"on_each_member's_sign": {"agree": 33, "disagree": 0}, "on_each_pair's_order": {"agree": 478, "disagree": 6, "too_close_to_tell": 44}, "mean_difference": 0.00758, "mean_absolute_difference_as_percent_of_the_mean_size": 3.6, "mean_absolute_difference_in_changes_between_members_as_percent_of_their_mean_size": 14.3}}}]}